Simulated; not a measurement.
{"property": "energy of slip along a plane", "host": "NiSi2", "host_structure": "fluorite-type", "slip": "slip by [1 0 0] on (0 0 1)", "series": ["The slip by [1 0 0] on (0 0 1) in fluorite-type crystals", "Slip in fluorite-type NiSi2"], "definition": "It's the generalised stacking-fault energy: the excess over the perfect crystal, for each unit of area, as the crystal above a plane slips on that below. Its highest value is the unstable fault energy, and isn't a dislocation's Peierls barrier. On the straight path the atoms and the cell relax only along the normal. Its second half mirrors its first. On the free path they also relax sideways, at right angles to the vector. No atom relaxes along the vector, and the plane keeps its smallest cell, so a lower route may exist. Where the plane has unlike gaps between its layers of atoms, the curve is for one of them, which the structure shows.", "method": "r²SCAN, with plane waves and PAW, in a leaning periodic cell of 24 atoms with no vacuum, and one slip plane in its 22 Å. The learned potential PET-MAD mapped 187 shifts, up to 1.9 Å to either side of the straight path. Its lowest route gave the free path's starts. The plane waves faded out smoothly about a cutoff of 480 eV, with Gaussian smearing of 0.2 eV, and energies are taken to zero width. It was relaxed on 9×9×2 k-points, and its energy is on 15×15×2. The DFT code's search for lower electronic states ran on each final structure, and included magnetic ones. PBEsol, RPBE and LDA repeated the highest points as single points on r²SCAN's structures, at 360, 360 and 360 eV. The structures were scaled by 1.001 for PBEsol, 1.017 for RPBE and 0.993 for LDA, which brings the pure host to that functional's own volume. There is no spin–orbit coupling, and no vibration or temperature. Neighbours are listed out to 2.85 Å, or to 1.22 times the nearest one's distance if that is more.", "known_errors": "The energy of slip hasn't been checked against measurements. Cells half as long again moved six curves' tops by 0.3% on average. A search on a wider grid, with about four times the points, found no lower unbroken path for any of 20 curves drawn at random.", "geometry_r2SCAN": {"vector_in_the_printed_cells_ang": [3.809, 3.809, 0.0], "its_length_ang": 5.386, "gap_between_the_atomic_planes_ang": 1.347}, "straight_path": {"highest_energy_mJ_per_m2": {"r2SCAN": 1725, "PBEsol": 1591, "RPBE": 1443, "LDA": 1628}, "agreement": "The methods agree on the sign. They span 282, or 18% of their mean size.", "its_share_of_the_vector": 0.38, "steepest_slope_r2SCAN_GPa": 16.8, "curve_r2SCAN": {"share_of_the_vector": [0.062, 0.125, 0.188, 0.25, 0.312, 0.375, 0.438, 0.5], "energy_mJ_per_m2": [343, 874, 1206, 1409, 1580, 1725, 1626, 1394], "restoring_stress_GPa": [16.56, 12.97, 7.39, 5.21, 4.91, 2.52, -9.48, 0.0], "expansion_along_the_normal_ang": [0.08, 0.22, 0.33, 0.38, 0.38, 0.28, 0.0, -0.06], "shortest_distance_across_the_plane_ang": ["Ni–Si 2.23", "Ni–Si 2.24", "Ni–Si 2.27", "Ni–Si 2.30", "Ni–Si 2.32", "Ni–Si 2.32", "Ni–Si 2.23", "Ni–Si 2.32"]}, "at_the_highest_point_r2SCAN": {"on_the_coarser_mesh_mJ_per_m2": 1701, "nearest_inequivalent_atoms": [{"element": "Ni", "height_ang": -3.49, "neighbours_ang": "4 Si at 2.307, 4 Si at 2.359", "bader_charge_e": -1.02}, {"element": "Si", "height_ang": -2.1, "neighbours_ang": "2 Ni at 2.262, 2 Ni at 2.359, 5 Si at 2.693", "bader_charge_e": 0.59}, {"element": "Ni", "height_ang": -0.88, "neighbours_ang": "4 Si at 2.262, 2 Si at 2.316", "bader_charge_e": -0.81}, {"element": "Si", "height_ang": 0.88, "neighbours_ang": "1 Ni at 2.316, 2 Ni at 2.381, 4 Si at 2.693, 1 Si at 2.736", "bader_charge_e": 0.2}, {"element": "Ni", "height_ang": 2.31, "neighbours_ang": "4 Si at 2.310, 4 Si at 2.381", "bader_charge_e": -0.84}, {"element": "Si", "height_ang": 3.62, "neighbours_ang": "2 Ni at 2.310, 2 Ni at 2.335, 1 Si at 2.681, 4 Si at 2.693, 1 Si at 2.736", "bader_charge_e": 0.53}], "cell_ang": [[3.809, 0.0, 0.0], [0.0, 3.809, 0.0], [1.428, 1.428, 21.83]], "atoms_ang": ["Si 3.809 1.904 0.629", "Si 1.904 3.809 0.629", "Ni 1.904 1.904 1.970", "Si 1.904 3.809 3.313", "Si 3.809 1.904 3.313", "Ni 3.809 3.809 4.643", "Si 3.809 1.904 5.995", "Si 1.904 3.809 5.995", "Ni 1.904 1.904 7.296", "Si 1.904 3.809 8.689", "Si 3.809 1.904 8.689", "Ni 3.809 3.809 9.909", "Si 1.428 3.333 11.669", "Si 3.333 1.428 11.669", "Ni 3.333 3.333 13.098", "Si 3.333 1.428 14.405", "Si 1.428 3.333 14.405", "Ni 1.428 1.428 15.757", "Si 1.428 3.333 17.086", "Si 3.333 1.428 17.086", "Ni 3.333 3.333 18.433", "Si 3.333 1.428 19.772", "Si 1.428 3.333 19.772", "Ni 1.428 1.428 21.118"]}}, "free_path": {"highest_energy_mJ_per_m2": {"r2SCAN": 1595, "PBEsol": 1440, "RPBE": 1305, "LDA": 1487}, "agreement": "The methods agree on the sign. They span 290, or 20% of their mean size.", "its_share_of_the_vector": 0.38, "curve_r2SCAN": {"share_of_the_vector": [0.062, 0.125, 0.188, 0.25, 0.312, 0.375, 0.438, 0.5, 0.562, 0.625, 0.688, 0.75, 0.812, 0.875, 0.938], "energy_mJ_per_m2": [294, 802, 1161, 1384, 1547, 1595, 1387, 1402, 1387, 1595, 1547, 1384, 1161, 802, 294], "restoring_stress_GPa": [14.92, 13.18, 8.31, 5.4, 4.05, -4.87, -3.22, -0.02, 3.22, 4.9, -4.03, -5.4, -8.28, -13.19, -14.94], "expansion_along_the_normal_ang": [0.06, 0.17, 0.27, 0.33, 0.3, 0.04, -0.07, -0.06, -0.07, 0.04, 0.3, 0.33, 0.27, 0.17, 0.06], "move_to_the_side_ang": [0.0, 0.0, 0.0, 0.0, 0.0, 0.0, 0.0, 0.0, 0.0, 0.0, 0.0, 0.0, 0.0, 0.0, 0.0], "shortest_distance_across_the_plane_ang": ["Ni–Si 2.24", "Ni–Si 2.25", "Ni–Si 2.27", "Ni–Si 2.30", "Ni–Si 2.31", "Ni–Si 2.23", "Ni–Si 2.24", "Ni–Si 2.32", "Ni–Si 2.24", "Ni–Si 2.23", "Ni–Si 2.31", "Ni–Si 2.30", "Ni–Si 2.28", "Ni–Si 2.25", "Ni–Si 2.24"]}, "at_the_highest_point_r2SCAN": {"on_the_coarser_mesh_mJ_per_m2": 1554, "nearest_inequivalent_atoms": [{"element": "Ni", "height_ang": -3.36, "neighbours_ang": "4 Si at 2.319, 4 Si at 2.346", "bader_charge_e": -1.01}, {"element": "Si", "height_ang": -1.99, "neighbours_ang": "2 Ni at 2.276, 2 Ni at 2.345, 1 Si at 2.686, 3 Si at 2.693, 1 Si at 2.700, 1 Si at 2.829", "bader_charge_e": 0.58}, {"element": "Ni", "height_ang": -0.75, "neighbours_ang": "2 Si at 2.230, 4 Si at 2.276, 2 Si at 2.778", "bader_charge_e": -0.92}, {"element": "Si", "height_ang": 0.75, "neighbours_ang": "1 Ni at 2.230, 1 Ni at 2.271, 1 Si at 2.365, 1 Ni at 2.457, 3 Si at 2.712, 1 Ni at 2.778, 1 Si at 2.829", "bader_charge_e": 0.28}, {"element": "Ni", "height_ang": 2.14, "neighbours_ang": "2 Si at 2.271, 2 Si at 2.308, 2 Si at 2.315, 2 Si at 2.458", "bader_charge_e": -0.86}, {"element": "Si", "height_ang": 3.45, "neighbours_ang": "1 Ni at 2.308, 1 Ni at 2.315, 1 Ni at 2.325, 1 Ni at 2.333, 1 Si at 2.681, 1 Si at 2.686, 2 Si at 2.693, 1 Si at 2.706, 1 Si at 2.711", "bader_charge_e": 0.52}], "cell_ang": [[3.809, 0.0, 0.0], [0.0, 3.809, 0.0], [1.428, 1.428, 21.58]], "atoms_ang": ["Si 3.810 1.903 0.756", "Si 1.906 3.807 0.756", "Ni 1.906 1.903 2.101", "Si 1.905 3.808 3.444", "Si 3.811 1.902 3.444", "Ni 3.810 3.807 4.783", "Si 3.810 1.903 6.131", "Si 1.906 3.807 6.131", "Ni 1.906 1.903 7.454", "Si 1.908 3.805 8.824", "Si 3.808 1.905 8.824", "Ni 3.810 3.807 10.070", "Si 1.546 3.215 11.567", "Si 3.218 1.543 11.566", "Ni 3.334 3.331 12.961", "Si 3.339 1.422 14.272", "Si 1.426 3.335 14.272", "Ni 1.430 1.427 15.613", "Si 1.430 3.331 16.957", "Si 3.334 1.427 16.957", "Ni 3.334 3.331 18.303", "Si 3.335 1.426 19.646", "Si 1.429 3.331 19.646", "Ni 1.430 1.427 20.992"]}}, "perfect_crystal_r2SCAN": {"space_group": "Fm-3m (225)", "unstrained_cell_to_which_the_indices_refer": {"a_ang": 5.386, "b_ang": 5.386, "c_ang": 5.386, "alpha": 90.0, "beta": 90.0, "gamma": 90.0}, "bulk_modulus_at_fixed_shape_and_sites_GPa": 162, "atoms": [{"element": "Si", "neighbours_ang": "4 Ni at 2.332, 6 Si at 2.693", "bader_charge_e": 0.49}, {"element": "Ni", "neighbours_ang": "8 Si at 2.332", "bader_charge_e": -0.98}]}, "run_times": ["r²SCAN relaxation of the perfect crystal, in the DFT code (3 atoms): 17 s on 8 vCPUs (AMD EPYC).", "a search of paths of slip on the learned potential PET-MAD (15 atoms): 38 s on 16 vCPUs (AMD EPYC).", "r²SCAN single points of the perfect crystal, in the DFT code (24 atoms): 92 s on 8 vCPUs (AMD EPYC).", "r²SCAN relaxations and single points along a slip, in the DFT code, 3 runs (24 atoms): 297 to 3,350 s each on 16 vCPUs (AMD EPYC).", "PBEsol search for the perfect crystal's volume, in the DFT code (3 atoms): 7 s on 8 vCPUs (AMD EPYC).", "PBEsol single points on r²SCAN's structures, in the DFT code (24 atoms): 118 s on 16 vCPUs (AMD EPYC).", "RPBE search for the perfect crystal's volume, in the DFT code (3 atoms): 8 s on 8 vCPUs (AMD EPYC).", "RPBE single points on r²SCAN's structures, in the DFT code (24 atoms): 119 s on 16 vCPUs (AMD EPYC).", "LDA search for the perfect crystal's volume, in the DFT code (3 atoms): 5 s on 8 vCPUs (AMD EPYC).", "LDA single points on r²SCAN's structures, in the DFT code (24 atoms): 107 s on 16 vCPUs (AMD EPYC)."]}